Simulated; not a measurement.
{"formula": "Cm(CN2)Cl", "space_group": "P2_1/m", "property": "altermagnetism and spin splitting", "method": {"name": "r²SCAN", "program": "dft", "known_error": "Its classing of a given order agreed with a second analysis for all 137 antiferromagnets in our tests, so it is as sure as the calculated order and structure."}, "notes": ["These values belong to the calculated collinear order, which may well not be the real one, and another order would have others.", "The values leave out spin–orbit coupling.", "The remaining notes are on the crystal's structure and ground state.", "Nearly all the compounds of Cm from which the hull is built are copies of like elements' compounds, so a missing competing phase is likelier than usual.", "The gap in r²SCAN is typically 20 to 30% too narrow, by our tests.", "With spin–orbit coupling a gap in r²SCAN is usually too narrow, so it needn't be nearer the real one than the gap without.", "r²SCAN can choose the wrong magnetic order, or give one to a crystal that really has none."], "values": {"is_altermagnet": false, "largest_spin_moment_within_a_sphere_μB": 6.54}, "structure": {"cell": {"a": 5.317, "b": 3.841, "c": 7.459, "beta": 99.5}, "sites": [["Cm", "2e", 0.1695, 0.25, 0.2358], ["C", "2e", 0.3493, 0.25, 0.8588], ["N", "2e", 0.1244, 0.25, 0.8836], ["N", "2e", 0.5703, 0.25, 0.8385], ["Cl", "2e", 0.7483, 0.25, 0.4621]], "relaxed_in": "r²SCAN", "starting_structure": "a guess, made by putting other elements into another crystal's structure, with its cell estimated from like compounds, by learned potentials and a fit to DFT's volumes"}, "ground_state": {"method": "r²SCAN", "program": "dft", "energy_above_hull_meV_per_atom": 0, "magnetic_order": "antiferromagnetic"}, "notes_on_the_results": {"notes": ["In the calculated order, spins are opposed in all of the Cm–Cm pairs at 3.84 Å and in half at 4.15 Å. The real crystal's pattern can be another.", "It isn't an altermagnet, since a translation takes one spin's atoms to the other's, which makes the two spins' bands the same at every k-point. None of the orders that were searched is one."]}}